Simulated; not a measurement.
{"formula": "RbNbS6", "space_group": "Cc", "property": "orbital make-up of the electronic states", "method": {"name": "r²SCAN+rVV10, with Löwdin's projections of the states", "program": "our DFT code", "known_error": "In our tests on 61 crystals, our DFT code and VASP agreed within 0.05 eV on a centre and 1 point on a share nine times in ten, but another choice of orbitals often changes a share by 10 to 60% of itself, and typically moves a centre by 0.1 eV, or by 0.3 for an early metal's d and 0.7 for a metal's p."}, "notes": ["Our DFT code projects the states on free atoms' orbitals, made orthogonal by Löwdin's method, and our own script averages over energy, so counts and shares are approximate.", "A shell's centre is the mean energy of the middle 80% of its filled states, over all its element's atoms, and its marks are the means around their 10% and 90% points. Its count includes its share of the bonds, so a formally empty shell has one too.", "Energies are from the valence-band top, and states are counted down to −17 eV. A shell may have gaps between its marks, so its centre is a mean and needn't be a level. Weight in a distant band can pull a mark far out, and the centre too.", "The shares of the highest filled and the lowest empty state are means over any states that are degenerate with them. Those within 0.3 eV can differ, since a flatter band nearby can outweigh that state.", "The rest of the states lies in shells that aren't named, such as most elements' outer s, or in no orbital, as between the atoms. Most metals' empty p shells aren't projected on, so their neighbours' counts and shares take in part of that weight.", "These states are calculated without spin–orbit coupling, which would split Rb 4p.", "The remaining notes are on the crystal's structure and ground state.", "The gap in r²SCAN+rVV10 is typically 20 to 30% too narrow, by our tests."], "values": {"filled_shells": {"Rb 4p": {"electrons_per_atom": 6.0, "centre_eV": -10.36, "lower_mark_eV": -10.8, "upper_mark_eV": -10.2}, "Nb 4d": {"electrons_per_atom": 3.9, "centre_eV": null, "lower_mark_eV": null, "upper_mark_eV": -0.9}, "S 3p": {"electrons_per_atom": 4.3, "centre_eV": -3.32, "lower_mark_eV": -7.0, "upper_mark_eV": -0.7}}, "shares_within_0.3_eV_of_the_valence_band_top_percent": {"S 3p": 85, "Nb 4d": 11, "the rest": 4}, "shares_within_0.3_eV_of_the_conduction_band_bottom_percent": {"S 3p": 48, "Nb 4d": 42, "the rest": 11}, "shares_of_the_highest_filled_state_percent": {"S 3p": 84, "Nb 4d": 13, "the rest": 4}, "shares_of_the_lowest_empty_state_percent": {"S 3p": 50, "Nb 4d": 39, "the rest": 12}}, "structure": {"cell": {"a": 8.081, "b": 13.793, "c": 7.207, "beta": 90.47}, "sites": [["Rb", "4a", 0, 0.1675, 0], ["Nb", "4a", 0.0082, 0.4847, 0.7182], ["S", "4a", 0.0947, 0.3149, 0.6257], ["S", "4a", 0.1942, 0.3731, 0.1703], ["S", "4a", 0.2086, 0.0309, 0.3122], ["S", "4a", 0.2426, 0.4754, 0.9698], ["S", "4a", 0.3694, 0.1021, 0.4864], ["S", "4a", 0.4143, 0.1252, 0.9582]], "relaxed_in": "r²SCAN+rVV10", "starting_structure": "a guess, made by putting other elements into another crystal's structure, and relaxing or resizing it with learned potentials"}, "ground_state": {"method": "r²SCAN+rVV10", "program": "our DFT code", "energy_above_hull_meV_per_atom": 0, "magnetic_order": "none"}, "notes_on_the_results": {"notes": ["Part of Nb 4d lies far down, among the s bands, which pull its lower mark down to −10.5 eV, and can pull its centre too, which comes out at −3.57 eV, so neither is given as a value.", "The highest energy at which Rb 4p holds most of the states is −10.09 eV, and the next band begins 4.05 eV above that."]}, "run_times": {"this_property": ["Our DFT code, r²SCAN+rVV10 single point with density of states (16 atoms, 4×4×4 k-mesh, 8×8×8 k-mesh for the density of states): 62 s on 16 vCPUs (Intel Xeon)."]}}